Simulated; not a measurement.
{"property": "nucleation of a metal on a surface: a small cluster, flat against heaped", "metal": "Ag", "atoms": 6, "substrate": "Ru(0001), with a full layer of H in fcc hollows", "series": ["Ag clusters on Ru(0001), with a full layer of H in fcc hollows, by the number of atoms", "Clusters of 6 atoms on Ru(0001), with a full layer of H in fcc hollows, by the metal", "Clusters of 6 Ag atoms, by the substrate"], "slab": "The slab was cut from the bulk crystal, with 4 atomic layers. The lowest 2 are held at the bulk's places. Its cell has 80 atoms.", "method": "Plane-wave PAW DFT, with a dipole correction, a 3×3 k-mesh and 0.15 eV of Gaussian smearing, from which the energies are extrapolated to none. r²SCAN+rVV10 (cutoff 510 eV) chose the structures. RPBE (510 eV) and PBEsol (510 eV) relaxed those again wherever they give a value, with no wider search. All are on r²SCAN+rVV10's lattice. In the DFT code each final energy had a search for lower electronic states with collinear spins, which doesn't try every magnetic order. There is no spin–orbit, zero-point or thermal term, and no vibrations were calculated. The free atom is in each method's lowest state, which needn't be the real atom's.", "search": "The learned potentials PET-MAD-S v1.6.0 and PET-OMat-S v1.0.0 (with D3) and a third one relaxed 490 random, grown and altered starts, and any that split or came within 4.3 Å of its periodic image was dropped. r²SCAN+rVV10 at 450 eV on a 2×2 k-mesh shifted off Γ began to relax 21 of their low structures, and went on with 8, of which 4 had the full settings. A potential also chose some of the relaxations' steps, but every structure here ends on DFT's own forces (at most 0.06 eV/Å, or 0.08 in the other relaxed methods).", "definitions": "A cluster is heaped if an atom sits on top of others, or stands over 1.2 Å above one and clearly further from the slab, so an upright one counts. Any other is called flat, and can be tilted, puckered or even three-dimensional. Either may be a saddle. One under which a bond of the slab has parted counts apart, as reacted. Reactions, alloying and defects weren't searched for. But for their difference, the energies are of the lower of flat and heaped, and a positive binding is a gain.", "known_errors": "This method missed our own marks against measurements. In r²SCAN+rVV10, dimers' binding on metals had a median error of 47% (0.09 eV; always guessing the measured median gives 34%), too strong in 6 of 14, with the right sign in 10 of 11 changes over 0.1 eV. Lone atoms' binding, nearly all on metals, had a median error of 26% (0.53 eV; always guessing the measured median gives 15%), too strong in 21 of 26, with the right sign in 48 of 62 changes over 0.1 eV. Whether the flat cluster of six is the lower gave the observed wetting in 50 of 59 pairs, and wrongly said 'wets' in 9 and 'does not wet' in 0, while guessing that metals alone are wetted gets 50. No nitride, silica or passivated face was among these. A search of twice the effort from another seed, on 25 random pairs of this sort, ended over 0.1 eV lower for 8 of 129 structures and as much higher for 1 (by at most 1.2 eV, or 11% of that one's binding against free atoms). It found 6 forms that the first hadn't, and missed 3. With a denser mesh (and a metal one layer thicker) or a wider sheet, the binding per atom of 12 clusters of four against free atoms moved by at most 0.09 eV (2%). Heaped less flat moved by at most 0.11 eV (10% of its mean size), but for one case whose new search missed the lowest heap, by 2.0 eV.", "energies_eV": {"heaped less flat, for the whole cluster (positive if flat is lower)": {"r²SCAN+rVV10": -0.1, "RPBE": -0.37, "PBEsol": -0.15}, "binding per atom, against lone adatoms": {"r²SCAN+rVV10": 0.42, "RPBE": 0.33, "PBEsol": 0.42}, "binding of the last atom, against a lone adatom": {"r²SCAN+rVV10": 0.49, "RPBE": 0.3, "PBEsol": 0.48}, "energy per atom over the bulk metal": {"r²SCAN+rVV10": 0.76, "RPBE": 0.57, "PBEsol": 0.7}, "binding per atom, against free atoms": {"r²SCAN+rVV10": 2.41, "RPBE": 1.44, "PBEsol": 2.39}, "binding against two clusters, of 4 and 2 atoms": {"r²SCAN+rVV10": 0.72, "RPBE": 0.37, "PBEsol": 0.66}, "binding against two clusters, of 3 and 3 atoms": {"r²SCAN+rVV10": 0.68, "RPBE": 0.18, "PBEsol": 0.6}}, "agreement_on_the_sign": {"heaped less flat, for the whole cluster (positive if flat is lower)": "all 3 methods agree", "binding per atom, against lone adatoms": "all 3 methods agree"}, "structures_in_r²SCAN+rVV10": {"surface_cell_ang": [[10.79, 0.0], [-5.39, 9.34]], "flat": {"shape": "planar", "raised_atoms": 0, "distances_between_neighbours_ang": [2.75, 2.75, 2.75, 2.76, 2.78, 2.78, 2.79, 2.79, 2.79], "each_atom's_nearest_in_the_slab_ang": ["H 2.17, H 2.36, H 2.37", "H 2.11, H 2.21, H 2.34", "H 2.20, H 2.24, H 2.34", "H 2.11, H 2.13, H 2.34", "H 2.11, H 2.22, H 2.31", "H 2.07, H 2.21, H 2.24"], "heights_over_the_clean_slab's_highest_atom_but_H_ang": [2.63, 2.53, 2.6, 2.49, 2.53, 2.46], "largest_move_of_a_slab_atom_but_H_ang": 0.06, "bader_charge_e": 0.74, "atoms'_Hirshfeld_moments_muB": [0.0, 0.0, 0.0, 0.0, 0.0, 0.0], "moment_of_the_cell_muB": 0.0, "work_function_eV": 4.33, "binding_within_the_cluster_lifted_off_and_frozen_eV": 8.29, "binding_of_that_frozen_cluster_to_the_slab_eV": 6.09, "distance_to_its_periodic_image_ang": 4.5, "atoms_from_its_middle_ang": ["Ag 1.40 0.00 0.09", "Ag -0.01 -2.41 -0.01", "Ag -1.39 0.01 0.06", "Ag 2.74 -2.41 -0.05", "Ag 0.00 2.42 -0.01", "Ag -2.75 2.39 -0.08"], "nearest_slab_atoms_ang": ["H -4.13 3.14 -1.44", "H 1.37 3.17 -1.43", "H -0.07 -3.95 -1.44", "H 2.72 -3.96 -1.49", "H 4.12 -1.56 -1.44", "H 2.71 0.81 -1.43", "H -1.54 -1.63 -1.41", "H -1.35 3.44 -1.44", "H -3.01 0.59 -1.37", "H 0.01 0.78 -1.64", "H 1.34 -1.54 -1.71", "Ru -2.73 3.89 -2.54", "Ru 4.05 -3.10 -2.52", "Ru -4.07 1.56 -2.52", "Ru 0.00 3.92 -2.52", "Ru -1.37 -3.12 -2.52", "Ru -1.39 1.56 -2.57", "Ru 1.32 -3.15 -2.54", "Ru 1.37 1.58 -2.51", "Ru 2.73 -0.75 -2.52", "Ru -2.72 -0.77 -2.51", "Ru -0.06 -0.78 -2.57", "H 5.38 -3.88 -1.48"]}, "heaped": {"shape": "three-dimensional", "raised_atoms": 1, "distances_between_neighbours_ang": [2.69, 2.69, 2.73, 2.73, 2.74, 2.79, 2.82, 2.83, 2.84, 2.91], "each_atom's_nearest_in_the_slab_ang": ["H 2.04, H 2.21, H 2.32", "H 2.17, H 2.19, H 2.32", "H 2.06, H 2.26, H 2.28", "H 2.06, H 2.21, H 2.22", "H 3.98", "H 2.11, H 2.26, H 2.33"], "heights_over_the_clean_slab's_highest_atom_but_H_ang": [2.49, 2.52, 2.43, 2.48, 4.64, 2.51], "largest_move_of_a_slab_atom_but_H_ang": 0.05, "bader_charge_e": 0.72, "atoms'_Hirshfeld_moments_muB": [0.0, 0.0, 0.0, 0.0, 0.0, 0.0], "moment_of_the_cell_muB": 0.0, "work_function_eV": 3.78, "binding_within_the_cluster_lifted_off_and_frozen_eV": 8.36, "binding_of_that_frozen_cluster_to_the_slab_eV": 6.12, "distance_to_its_periodic_image_ang": 5.2, "atoms_from_its_middle_ang": ["Ag 1.91 -0.27 -0.36", "Ag -0.99 -0.27 -0.32", "Ag -2.30 2.13 -0.42", "Ag 0.46 -2.70 -0.36", "Ag 0.49 -1.03 1.80", "Ag 0.43 2.14 -0.34"], "nearest_slab_atoms_ang": ["H 3.20 0.50 -1.74", "H -3.68 2.86 -1.75", "H 0.43 -4.23 -1.74", "H 1.82 2.89 -1.75", "H -2.64 0.24 -1.64", "H -1.08 -1.91 -1.75", "H 1.97 -1.94 -1.79", "H -0.91 3.39 -1.66", "H 0.44 0.49 -1.98", "Ru -2.26 3.61 -2.84", "Ru 3.16 -1.05 -2.83", "Ru -3.62 1.28 -2.83", "Ru 0.44 3.64 -2.81", "Ru 1.77 -3.40 -2.85", "Ru -2.28 -1.05 -2.81", "Ru 1.82 1.30 -2.82", "Ru -0.91 -3.41 -2.84", "Ru -0.95 1.29 -2.88", "Ru 0.43 -1.09 -2.89", "H 4.47 -1.83 -1.79", "H 3.09 -4.17 -1.84", "H 0.47 5.18 -1.79"]}}, "lone_adatom": {"binding_against_the_free_atom_eV": {"r²SCAN+rVV10": 2.0, "RPBE": 1.11, "PBEsol": 1.97}, "in_r²SCAN+rVV10": {"each_atom's_nearest_in_the_slab_ang": ["H 2.10, H 2.10, H 2.10"], "heights_over_the_clean_slab's_highest_atom_but_H_ang": [2.35], "largest_move_of_a_slab_atom_but_H_ang": 0.03, "bader_charge_e": 0.33, "atoms'_Hirshfeld_moments_muB": [0.0], "moment_of_the_cell_muB": 0.0, "work_function_eV": 4.26}}, "free_atom's_unpaired_electrons": {"r²SCAN+rVV10": 1.0, "RPBE": 1.0, "PBEsol": 1.0}, "bulk_metal_cohesive_energy_eV": {"r²SCAN+rVV10": 3.17, "RPBE": 2.02, "PBEsol": 3.09}, "clean_slab_in_r²SCAN+rVV10": {"work_function_eV": 5.06}, "other_runs": "Those of the lone adatom, the clean slab and the other references are in this pair's record of two atoms, and each smaller cluster's in its own.", "run_times": ["relaxations with a learned potential, and not DFT, 5 runs (86 atoms): 1 to 19 s each on one shared H100.", "search for a cluster's structures on the learned potential PET-MAD-S v1.6.0 (86 atoms): 325 s on 8 vCPUs (AMD EPYC).", "search for a cluster's structures on the learned potential PET-OMat-S v1.0.0 (86 atoms): 318 s on 8 vCPUs (AMD EPYC).", "r²SCAN+rVV10 points of a first look at a cluster, in the DFT code, 7 runs (86 atoms): 54 to 222 s each on 8 vCPUs (AMD EPYC, AMD EPYC 9755, Intel Xeon).", "r²SCAN+rVV10 points of a first look at a cluster (first steps chosen on PET-MAD-S v1.6.0, corrected to them), in the DFT code, 7 runs (86 atoms): 97 to 238 s each on 8 vCPUs (AMD EPYC, AMD EPYC 9755, Intel Xeon).", "r²SCAN+rVV10 points of a first look at a cluster (first steps chosen on PET-OMat-S v1.0.0, corrected to them), in the DFT code, 7 runs (86 atoms): 94 to 177 s each on 8 vCPUs (AMD EPYC, AMD EPYC 9755, Intel Xeon).", "r²SCAN+rVV10 points that relax a cluster (first steps chosen on PET-MAD-S v1.6.0, corrected to them), in the DFT code, 2 runs (86 atoms): 60 to 74 s each on 8 vCPUs (Intel Xeon).", "r²SCAN+rVV10 points that relax a cluster, with the search for lower states (first steps chosen on PET-OMat-S v1.0.0, corrected to them), in the DFT code, 2 runs (86 atoms): 1,462 to 2,930 s each on 16 vCPUs (Intel Xeon).", "r²SCAN+rVV10 points that relax a cluster, with the search for lower states, in the DFT code (86 atoms): 1,912 s on 16 vCPUs (Intel Xeon).", "r²SCAN+rVV10 points that relax a cluster, with the search for lower states (first steps chosen on PET-MAD-S v1.6.0, corrected to them), in the DFT code (86 atoms): 1,609 s on 16 vCPUs (Intel Xeon).", "RPBE points that relax a cluster, with the search for lower states (first steps chosen on PET-OMat-S v1.0.0, corrected to them), in the DFT code (86 atoms): 662 s on 16 vCPUs (AMD EPYC 9755).", "PBEsol points that relax a cluster, with the search for lower states (first steps chosen on PET-OMat-S v1.0.0, corrected to them), in the DFT code (86 atoms): 538 s on 16 vCPUs (AMD EPYC 9755).", "r²SCAN+rVV10 single points of a cluster lifted off its slab, with the search for lower states, in the DFT code, 2 runs (6 atoms): 216 to 231 s each on 8 vCPUs (AMD EPYC, Intel Xeon).", "RPBE points that relax a cluster, with the search for lower states (first steps chosen on PET-MAD-S v1.6.0, corrected to them), in the DFT code (86 atoms): 709 s on 16 vCPUs (Intel Xeon).", "PBEsol points that relax a cluster, with the search for lower states (first steps chosen on PET-MAD-S v1.6.0, corrected to them), in the DFT code (86 atoms): 1,997 s on 16 vCPUs (Intel Xeon)."]}